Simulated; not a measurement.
{"formula": "TiSnF6", "space_group": "C2/c", "property": "band gap", "method": {"name": "HSE06, without phonons or spin–orbit coupling, but for the values that name the coupling", "program": "dft", "known_error": "We have no test on such crystals, and in our tests on other compounds of early transition metals HSE06 was usually wider than the measured gap, mostly an edge of absorption, by 0.4 to 1.0 eV."}, "notes": ["The change that spin–orbit coupling makes to the gap is from HSE06 made self-consistent with it.", "Coordinates of k are in the reciprocal axes of the conventional cell."], "caution": "The crystal's structure or ground state is in some doubt; see the notes after the results.", "values": {"band_gap_eV": 4.09, "gap_type": "indirect", "valence_top_at": "zone-boundary point k = (0.5, 0.5, −0.5)", "conduction_bottom_at": "Γ", "least_direct_gap_eV": 4.14, "least_direct_gap_at": "zone-boundary point k = (0.5, 0.5, −0.5)", "band_gap_with_spin_orbit_eV": 4.08, "least_direct_gap_with_spin_orbit_eV": 4.13}, "structure": {"cell": {"a": 9.748, "b": 5.015, "c": 9.907, "beta": 103.46}, "sites": [["Ti", "4c", 0.25, 0.25, 0], ["Sn", "4e", 0, 0.2419, 0.25], ["F", "8f", 0.0925, 0.417, 0.8781], ["F", "8f", 0.1435, 0.0523, 0.4975], ["F", "8f", 0.1868, 0.3753, 0.1545]], "relaxed_in": "r²SCAN", "starting_structure": "a guess, made by putting other elements into another crystal's structure, and relaxing or resizing it with learned potentials"}, "ground_state": {"method": "r²SCAN", "program": "dft", "energy_above_hull_meV_per_atom": 7, "band_gap_eV": 2.99, "band_gap_with_spin_orbit_eV": 2.99, "magnetic_order": "none"}, "notes_on_the_results": {"notes": ["The remaining notes are on the crystal's structure and ground state.", "The crystal lies 7 meV per atom above another structure of this formula, one from our own calculations in space group P-1."]}, "run_times": {"this_property": ["HSE06 single point with band energies (16 atoms, 50 k-points, bands at 4 k-points): 24 s on 16 vCPUs (AMD EPYC).", "HSE06 single point (16 atoms, 24 k-points): 10 s on 16 vCPUs (AMD EPYC).", "HSE06+SOC single point (16 atoms, 24 k-points): 72 s on 16 vCPUs (AMD EPYC).", "Together these used 28 vCPU-minutes."]}}